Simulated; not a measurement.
{"material": "P-4m2 AlInP₂(001) [zincblende (100)] on P4₂/mnm TiO₂(100)", "family": "junctions of semiconductors and insulators", "design": {"substrate": "TiO2", "film": "AlInP2", "fit": 1}, "method": "One abrupt interface between two stoichiometric slabs in vacuum, at 0 K, with the film strained to the substrate. Indices are on the axes of each space group's standard setting. Each crystal was relaxed beforehand in r²SCAN+rVV10 in VASP. The learned potential PET-MAD ranked its faces and endings, and with D3 chose the arrangement, and but for magnetic metals and some other magnets set the film's thinning and inner displacements and each slab's far face, which DFT holds as they are. r²SCAN+rVV10 in our DFT code (PAW, 480 eV, dipole correction) relaxed up to 6 Å on each side of the interface, and the same atoms of each slab alone, for up to three pairs of endings. The values are those of the pair with the highest work of separation less the cost of its two cuts, which is the potential's less what the bare slabs gain in DFT. Band edges are those of the unstrained bulk crystals in HSE06, plus any spin–orbit shift from r²SCAN in VASP, lined up by the atoms' potentials in each slab's middle, and followed to the interface along any field there.", "check_against_measurements": {"summary": "The valence offsets were compared with published measurements on 103 pairs, whatever face was measured, and the conduction offsets on 40, many of them derived from measured gaps. They were 0.91 and 0.93 eV off (root mean square). Half of the valence offsets were within 0.38 eV, but 19 missed by over 1 eV, and the worst by 3.9 eV. Sorted afterwards, those with a face that is said to be made neutral by a partly filled plane, or with a warning of a field, did no better than predicting no change, and those with a gap of over 6 eV were about 1.2 eV off. The work and the dipole are unchecked. About a fifth of the library was added after this comparison: most of its magnets, ordered alloys and semimetals, every crystal of over 24 atoms, and those with Pr, Nd or a noble gas.", "properties": {"valence offset": {"bar": "missed, with a mean error in a change of 0.92 eV, against a bar of 0.35 and 1.76 for predicting no change", "least_change_taken_as_resolved": "0.95 eV"}, "conduction offset": {"bar": "missed, with a mean error in a change of 0.70 eV, against a bar of 0.35 and 1.42 for predicting no change", "least_change_taken_as_resolved": "0.95 eV"}}}, "warnings": ["Under this face, AlInP₂'s ordered cell has planes with unlike shares of In and Al, where a random alloy's are alike. So its bare levels and the values belong to this ordering and ending, and needn't be the alloy's.", "AlInP₂ is a small ordered cell, which stands for a crystal whose mixed atoms are usually disordered. Its gap and band edges may differ from a random one's by a few tenths of an eV.", "Nothing tests how far the two crystals would react in time, or whether this interface could be grown. Other faces, endings or oxygen contents can give very different values."], "caution": "Some of these results are doubtful; see the notes after them.", "substrate": {"formula": "TiO2", "space_group": "P4_2/mnm", "lattice_lengths_A": [4.587, 4.587, 2.957], "face": "(100)", "cells_in_the_ending": 1, "outer_planes_before_relaxing": "O, Ti at 0.9 Å, O at 1.8 Å, O at 2.3 Å", "on_the_relaxed_bare_face": "each element's outermost atom lies at a depth of 0.0 Å for O and 1.0 Å for Ti", "hse06_gap_eV": 3.37, "r2scan_rvv10_gap_without_spin_orbit_coupling_eV": 2.21, "spin_orbit_coupling_included": false, "bare_ionisation_energy_eV": 8.38, "bare_electron_affinity_eV": 5.0}, "film": {"formula": "AlInP2", "space_group": "P-4m2", "lattice_lengths_A": [4.0, 4.0, 5.688], "face": "(001)", "cells_in_the_ending": 2, "outer_planes_before_relaxing": "In, P₂ at 1.5 Å, Al₂ at 2.8 Å", "on_the_relaxed_bare_face": "each element's outermost atom lies at a depth of 0.0 Å for In, 0.4 Å for P and 1.7 Å for Al", "note": "The lattice lengths are the unstrained crystal's, and the bare levels the strained film's.", "hse06_gap_eV": 2.19, "r2scan_rvv10_gap_without_spin_orbit_coupling_eV": 1.84, "spin_orbit_coupling_included": true, "bare_ionisation_energy_eV": 5.18, "bare_electron_affinity_eV": 2.99}, "fit": "6 cells of AlInP₂(001) on 7 of TiO₂(100), with [1-10] along [01-1], in 95.0 Å² and 264 atoms; the film is strained by +2.7% and −3.6% in the plane and +0.7% along its normal", "values": {"valence_offset_eV": 2.32, "conduction_offset_eV": 1.13, "work_of_separation_J_per_m2": 0.44, "shortest_distance_across_A": 2.17, "interface_dipole_eV": -0.88, "alignment": "staggered (type II), with the lower conduction edge in TiO₂ and the higher valence edge in AlInP₂"}, "standard_errors": {}, "definitions": {"valence_offset_eV": "The film's valence edge less the substrate's.", "conduction_offset_eV": "The film's conduction edge less the substrate's.", "work_of_separation_J_per_m2": "The energy to part the interface into two relaxed slabs, with the film still strained.", "shortest_distance_across_A": "The shortest distance between an atom of the substrate and one of the film.", "interface_dipole_eV": "How far joining raises the film's levels against the substrate's, from where a common vacuum level puts them."}, "search": ["the learned potential PET-MAD, with D3's dispersion, relaxed 32 placings, and has a work of separation of 0.65 J/m² for this one", "TiO₂ ends, before relaxing and in one cell of its face, in O, Ti at 0.9 Å, O at 1.8 Å, O at 2.3 Å", "AlInP₂(001) is made neutral by a partly filled outer plane, and ends, before relaxing and in 2 cells of its face, in In, P₂ at 1.5 Å, Al₂ at 2.8 Å", "AlInP₂'s indices are on its ordered cell's axes, and its (001) is the (100) face of its parent zincblende"], "other_endings": [], "bonding": "shortest distance across 2.17 Å (In–O, the film's atom first); contacts within 1.17 times their covalent radii and 0.7 Å of both atoms' shortest: In–O 5.3 per nm² at 2.17–2.25 Å", "structure": {"cell_A": [[2.957, 4.587, 0.0], [-14.787, 9.175, 0.0], [0.0, 0.0, 56.0]], "symbols": "O Ti O O Ti O O Ti O O Ti O O Ti O O Ti O O Ti O O Ti O O Ti O O Ti O O Ti O O Ti O O Ti O O Ti O O Ti O O Ti O O Ti O O Ti O O Ti O O Ti O O Ti O O Ti O O Ti O O Ti O O Ti O O Ti O O Ti O O Ti O O Ti O O Ti O O Ti O O Ti O O Ti O O Ti O O Ti O O Ti O O Ti O O Ti O O Ti O O Ti O O Ti O O Ti O O Ti O O Ti O O Ti O O Ti O O Ti O O Ti O O Ti O O Ti O O Ti O O Ti O O Ti O O Ti O O Ti O O Ti O In P P Al Al P P In In P P Al Al P P In In P P Al Al P P In In P P Al Al P P In In P P Al Al P P In In P P Al Al P P In In P P Al Al P P In In P P Al Al P P In In P P Al Al P P In In P P Al Al P P In In P P Al Al P P In In P P Al Al P P In", "substrate_atoms": 168, "positions_from_the_learned_potential_A": [[-11.83, 10.89, 7.51], [-10.35, 11.39, 8.48], [-11.83, 12.59, 9.26], [-10.35, 10.18, 9.85], [-11.84, 9.14, 10.72], [-13.31, 8.33, 11.62], [-11.83, 10.62, 12.13], [-10.35, 11.47, 13.04], [-11.83, 12.37, 13.94], [-10.35, 10.07, 14.43], [-11.83, 9.18, 15.33], [-13.31, 8.28, 16.23], [-11.83, 10.57, 16.73], [-10.35, 11.47, 17.63], [-11.83, 12.37, 18.52], [-10.35, 10.07, 19.02], [-11.83, 9.18, 19.92], [-13.32, 8.33, 20.88], [-11.83, 10.61, 21.4], [-10.35, 11.48, 22.24], [-11.87, 12.47, 23.22], [-10.34, 10.32, 23.74], [-11.86, 9.13, 24.43], [-13.26, 8.49, 25.46], [-8.87, 10.89, 7.51], [-10.35, 6.8, 8.48], [-11.83, 8.0, 9.26], [-7.39, 10.18, 9.85], [-8.88, 9.14, 10.72], [-10.35, 8.33, 11.62], [-8.87, 10.62, 12.13], [-10.35, 6.88, 13.04], [-11.83, 7.78, 13.94], [-7.39, 10.07, 14.43], [-8.87, 9.18, 15.33], [-10.35, 8.28, 16.23], [-8.87, 10.57, 16.73], [-10.35, 6.88, 17.63], [-11.83, 7.78, 18.52], [-7.39, 10.07, 19.02], [-8.87, 9.18, 19.92], [-10.35, 8.32, 20.86], [-8.88, 10.6, 21.39], [-10.35, 6.87, 22.19], [-11.81, 7.91, 23.11], [-7.33, 10.29, 23.74], [-8.83, 9.15, 24.4], [-10.33, 8.57, 25.44], [-5.92, 6.3, 7.51], [-4.44, 6.8, 8.48], [-5.91, 8.0, 9.26], [-4.44, 5.59, 9.85], [-5.92, 4.55, 10.72], [-4.44, 8.33, 11.62], [-5.91, 6.04, 12.13], [-4.44, 6.88, 13.04], [-5.91, 7.78, 13.94], [-4.44, 5.49, 14.43], [-5.91, 4.59, 15.33], [-4.44, 8.28, 16.23], [-5.91, 5.98, 16.73], [-4.44, 6.88, 17.63], [-5.91, 7.78, 18.52], [-4.44, 5.49, 19.02], [-5.91, 4.59, 19.92], [-4.43, 8.34, 20.87], [-5.91, 6.04, 21.38], [-4.45, 6.92, 22.19], [-5.88, 7.89, 23.23], [-4.37, 5.71, 23.66], [-5.92, 4.71, 24.24], [-4.24, 8.85, 25.61], [-8.87, 6.3, 7.51], [-7.4, 6.8, 8.48], [-8.87, 8.0, 9.26], [-7.39, 5.59, 9.85], [-5.92, 9.14, 10.72], [-7.39, 8.33, 11.62], [-8.87, 6.04, 12.13], [-7.39, 6.88, 13.04], [-8.87, 7.78, 13.94], [-7.39, 5.49, 14.43], [-5.91, 9.18, 15.33], [-7.39, 8.28, 16.23], [-8.87, 5.98, 16.73], [-7.39, 6.88, 17.63], [-8.87, 7.78, 18.52], [-7.39, 5.49, 19.02], [-5.91, 9.18, 19.92], [-7.38, 8.35, 20.88], [-8.86, 6.05, 21.35], [-7.4, 6.92, 22.2], [-8.86, 7.92, 23.1], [-7.43, 5.71, 23.67], [-5.92, 9.12, 24.6], [-7.42, 8.58, 25.48], [-2.96, 6.3, 7.51], [-1.48, 6.8, 8.48], [-2.95, 8.0, 9.26], [-1.48, 5.59, 9.85], [-2.97, 4.55, 10.72], [-4.44, 3.74, 11.62], [-2.96, 6.04, 12.13], [-1.48, 6.88, 13.04], [-2.96, 7.78, 13.94], [-1.48, 5.49, 14.43], [-2.96, 4.59, 15.33], [-4.44, 3.69, 16.23], [-2.96, 5.98, 16.73], [-1.48, 6.88, 17.63], [-2.96, 7.78, 18.52], [-1.48, 5.49, 19.02], [-2.96, 4.59, 19.92], [-4.43, 3.73, 20.87], [-2.95, 6.04, 21.36], [-1.49, 6.89, 22.18], [-2.95, 7.91, 23.11], [-1.55, 5.72, 23.77], [-2.95, 4.5, 24.5], [-4.48, 4.2, 25.53], [-0.0, 1.71, 7.51], [-13.31, 11.39, 8.48], [0.0, 3.41, 9.26], [-13.31, 10.18, 9.85], [-11.84, 13.73, 10.72], [1.48, 3.74, 11.62], [0.0, 1.45, 12.13], [1.48, 2.29, 13.04], [-0.0, 3.19, 13.94], [-13.31, 10.07, 14.43], [0.0, 0.0, 15.33], [1.48, 3.69, 16.23], [-0.0, 1.4, 16.73], [1.48, 2.29, 17.63], [-0.0, 3.19, 18.52], [-13.31, 10.07, 19.02], [0.0, 0.0, 19.92], [1.48, 3.72, 20.86], [-0.01, 1.42, 21.39], [-13.29, 11.45, 22.24], [-0.01, 3.33, 23.06], [-13.37, 10.26, 23.78], [-11.83, 13.63, 24.64], [1.26, 3.94, 25.53], [-0.0, 6.3, 7.51], [-1.48, 2.21, 8.48], [-2.95, 3.41, 9.26], [-1.48, 1.0, 9.85], [-0.01, 4.55, 10.72], [-1.48, 3.74, 11.62], [0.0, 6.04, 12.13], [-1.48, 2.29, 13.04], [-2.96, 3.19, 13.94], [1.48, 5.49, 14.43], [-0.0, 4.59, 15.33], [-1.48, 3.69, 16.23], [-0.0, 5.98, 16.73], [-1.48, 2.29, 17.63], [-2.96, 3.19, 18.52], [1.48, 5.49, 19.02], [-0.0, 4.59, 19.92], [-1.5, 3.72, 20.87], [-0.01, 5.99, 21.42], [-1.46, 2.28, 22.19], [-2.98, 3.28, 23.18], [-1.44, 1.12, 23.79], [0.0, 4.65, 24.26], [-1.44, 3.92, 25.45], [-6.35, 9.19, 48.49], [-3.72, 5.66, 48.19], [-7.0, 5.1, 48.19], [-7.83, 6.91, 46.79], [-3.88, 7.68, 46.83], [-5.85, 7.31, 45.5], [-4.88, 3.45, 45.49], [-6.35, 9.2, 43.93], [-5.37, 5.38, 43.93], [-3.39, 5.76, 42.38], [-7.34, 5.0, 42.38], [-7.83, 6.91, 41.06], [-3.88, 7.67, 41.06], [-5.86, 7.29, 39.77], [-4.87, 3.47, 39.77], [-6.35, 9.2, 38.2], [-5.37, 5.38, 38.2], [-3.39, 5.76, 36.66], [-7.34, 5.0, 36.66], [-7.83, 6.91, 35.34], [-3.88, 7.67, 35.34], [-5.86, 7.29, 34.05], [-4.87, 3.47, 34.05], [-6.44, 9.16, 32.42], [-5.59, 5.31, 32.52], [-3.51, 5.61, 31.18], [-7.4, 4.79, 30.85], [-7.85, 6.71, 29.48], [-4.03, 7.29, 29.69], [-5.83, 6.94, 28.15], [-1.75, 7.26, 28.69], [-5.73, 4.57, 27.3], [-1.42, 6.13, 48.49], [1.2, 2.61, 48.19], [-2.07, 2.04, 48.19], [-2.9, 3.85, 46.79], [1.05, 4.62, 46.83], [-0.92, 4.25, 45.5], [0.05, 0.39, 45.49], [-1.42, 6.14, 43.93], [-0.44, 2.32, 43.93], [1.54, 2.7, 42.38], [-2.41, 1.94, 42.38], [-2.9, 3.85, 41.06], [1.04, 4.61, 41.06], [-0.93, 4.23, 39.77], [0.06, 0.41, 39.77], [-1.42, 6.14, 38.2], [-0.44, 2.32, 38.2], [1.54, 2.7, 36.66], [-2.41, 1.94, 36.66], [-2.9, 3.85, 35.34], [1.04, 4.61, 35.34], [-0.93, 4.23, 34.05], [0.06, 0.41, 34.05], [-1.41, 6.15, 32.49], [-0.21, 2.39, 32.51], [1.6, 2.91, 30.79], [-2.26, 2.05, 31.15], [-2.9, 3.84, 29.83], [1.17, 4.99, 29.6], [-1.13, 5.03, 28.66], [0.01, 0.85, 28.01], [-0.18, 3.21, 27.09], [-11.28, 12.25, 48.49], [-8.65, 8.72, 48.19], [-11.93, 8.16, 48.19], [-12.76, 9.97, 46.79], [-8.81, 10.73, 46.83], [-10.78, 10.37, 45.5], [-9.8, 6.51, 45.49], [-11.28, 12.26, 43.93], [-10.29, 8.44, 43.93], [-8.32, 8.82, 42.38], [-12.27, 8.05, 42.38], [-12.76, 9.97, 41.06], [-8.81, 10.73, 41.06], [-10.78, 10.35, 39.77], [-9.8, 6.53, 39.77], [-11.28, 12.26, 38.2], [-10.29, 8.44, 38.2], [-8.32, 8.82, 36.66], [-12.27, 8.05, 36.66], [-12.76, 9.97, 35.34], [-8.81, 10.73, 35.34], [-10.78, 10.35, 34.05], [-9.8, 6.53, 34.05], [-11.21, 12.29, 32.4], [-10.31, 8.44, 32.41], [-8.35, 8.72, 30.83], [-12.27, 8.17, 30.79], [-12.74, 10.18, 29.41], [-8.82, 10.73, 29.54], [-10.79, 10.72, 28.16], [-9.77, 6.12, 28.17], [-10.27, 8.42, 27.59]], "relaxed_positions_A": [[-11.83, 10.89, 7.51], [-10.35, 11.39, 8.48], [-11.83, 12.59, 9.26], [-10.35, 10.18, 9.85], [-11.84, 9.14, 10.72], [-13.31, 8.33, 11.62], [-11.83, 10.62, 12.13], [-10.35, 11.47, 13.04], [-11.83, 12.37, 13.94], [-10.35, 10.07, 14.43], [-11.83, 9.18, 15.33], [-13.31, 8.28, 16.23], [-11.83, 10.57, 16.73], [-10.35, 11.47, 17.63], [-11.83, 12.37, 18.52], [-10.35, 10.07, 19.02], [-11.83, 9.18, 19.92], [-13.31, 8.3, 20.85], [-11.83, 10.58, 21.38], [-10.36, 11.47, 22.23], [-11.86, 12.45, 23.21], [-10.34, 10.28, 23.72], [-11.85, 9.13, 24.42], [-13.26, 8.47, 25.45], [-8.87, 10.89, 7.51], [-10.35, 6.8, 8.48], [-11.83, 8.0, 9.26], [-7.39, 10.18, 9.85], [-8.88, 9.14, 10.72], [-10.35, 8.33, 11.62], [-8.87, 10.62, 12.13], [-10.35, 6.88, 13.04], [-11.83, 7.78, 13.94], [-7.39, 10.07, 14.43], [-8.87, 9.18, 15.33], [-10.35, 8.28, 16.23], [-8.87, 10.57, 16.73], [-10.35, 6.88, 17.63], [-11.83, 7.78, 18.52], [-7.39, 10.07, 19.02], [-8.87, 9.18, 19.92], [-10.35, 8.29, 20.83], [-8.87, 10.57, 21.37], [-10.35, 6.86, 22.19], [-11.81, 7.89, 23.11], [-7.33, 10.27, 23.74], [-8.84, 9.14, 24.41], [-10.33, 8.56, 25.45], [-5.92, 6.3, 7.51], [-4.44, 6.8, 8.48], [-5.91, 8.0, 9.26], [-4.44, 5.59, 9.85], [-5.92, 4.55, 10.72], [-4.44, 8.33, 11.62], [-5.91, 6.04, 12.13], [-4.44, 6.88, 13.04], [-5.91, 7.78, 13.94], [-4.44, 5.49, 14.43], [-5.91, 4.59, 15.33], [-4.44, 8.28, 16.23], [-5.91, 5.98, 16.73], [-4.44, 6.88, 17.63], [-5.91, 7.78, 18.52], [-4.44, 5.49, 19.02], [-5.91, 4.59, 19.92], [-4.44, 8.31, 20.84], [-5.91, 6.0, 21.36], [-4.45, 6.91, 22.18], [-5.88, 7.88, 23.22], [-4.38, 5.68, 23.65], [-5.92, 4.69, 24.24], [-4.25, 8.84, 25.61], [-8.87, 6.3, 7.51], [-7.4, 6.8, 8.48], [-8.87, 8.0, 9.26], [-7.39, 5.59, 9.85], [-5.92, 9.14, 10.72], [-7.39, 8.33, 11.62], [-8.87, 6.04, 12.13], [-7.39, 6.88, 13.04], [-8.87, 7.78, 13.94], [-7.39, 5.49, 14.43], [-5.91, 9.18, 15.33], [-7.39, 8.28, 16.23], [-8.87, 5.98, 16.73], [-7.39, 6.88, 17.63], [-8.87, 7.78, 18.52], [-7.39, 5.49, 19.02], [-5.91, 9.18, 19.92], [-7.38, 8.31, 20.85], [-8.86, 6.01, 21.34], [-7.4, 6.92, 22.19], [-8.87, 7.91, 23.09], [-7.42, 5.68, 23.66], [-5.93, 9.12, 24.58], [-7.41, 8.54, 25.46], [-2.96, 6.3, 7.51], [-1.48, 6.8, 8.48], [-2.95, 8.0, 9.26], [-1.48, 5.59, 9.85], [-2.97, 4.55, 10.72], [-4.44, 3.74, 11.62], [-2.96, 6.04, 12.13], [-1.48, 6.88, 13.04], [-2.96, 7.78, 13.94], [-1.48, 5.49, 14.43], [-2.96, 4.59, 15.33], [-4.44, 3.69, 16.23], [-2.96, 5.98, 16.73], [-1.48, 6.88, 17.63], [-2.96, 7.78, 18.52], [-1.48, 5.49, 19.02], [-2.96, 4.59, 19.92], [-4.43, 3.7, 20.85], [-2.95, 6.0, 21.34], [-1.49, 6.89, 22.18], [-2.96, 7.9, 23.1], [-1.54, 5.69, 23.77], [-2.94, 4.5, 24.49], [-4.48, 4.21, 25.55], [-0.0, 1.71, 7.51], [-13.31, 11.39, 8.48], [0.0, 3.41, 9.26], [-13.31, 10.18, 9.85], [-11.84, 13.73, 10.72], [1.48, 3.74, 11.62], [0.0, 1.45, 12.13], [1.48, 2.29, 13.04], [0.0, 3.19, 13.94], [-13.31, 10.07, 14.43], [0.0, 0.0, 15.33], [1.48, 3.69, 16.23], [0.0, 1.4, 16.73], [1.48, 2.29, 17.63], [0.0, 3.19, 18.52], [-13.31, 10.07, 19.02], [0.0, 0.0, 19.92], [1.48, 3.69, 20.84], [-0.01, 1.39, 21.37], [-13.3, 11.45, 22.24], [-0.01, 3.32, 23.06], [-13.37, 10.24, 23.77], [-11.82, 13.62, 24.63], [1.27, 3.92, 25.53], [-0.0, 6.3, 7.51], [-1.48, 2.21, 8.48], [-2.95, 3.41, 9.26], [-1.48, 1.0, 9.85], [-0.01, 4.55, 10.72], [-1.48, 3.74, 11.62], [0.0, 6.04, 12.13], [-1.48, 2.29, 13.04], [-2.96, 3.19, 13.94], [1.48, 5.49, 14.43], [0.0, 4.59, 15.33], [-1.48, 3.69, 16.23], [0.0, 5.98, 16.73], [-1.48, 2.29, 17.63], [-2.96, 3.19, 18.52], [1.48, 5.49, 19.02], [0.0, 4.59, 19.92], [-1.5, 3.68, 20.84], [-0.01, 5.95, 21.41], [-1.46, 2.28, 22.2], [-2.98, 3.27, 23.17], [-1.44, 1.09, 23.78], [0.01, 4.64, 24.28], [-1.44, 3.89, 25.44], [-6.35, 9.19, 48.5], [-3.73, 5.66, 48.2], [-7.01, 5.09, 48.2], [-7.84, 6.91, 46.8], [-3.89, 7.67, 46.84], [-5.86, 7.3, 45.51], [-4.88, 3.44, 45.51], [-6.36, 9.2, 43.94], [-5.37, 5.37, 43.94], [-3.4, 5.76, 42.4], [-7.34, 4.99, 42.4], [-7.83, 6.9, 41.08], [-3.89, 7.67, 41.08], [-5.86, 7.29, 39.79], [-4.88, 3.46, 39.79], [-6.36, 9.2, 38.21], [-5.37, 5.37, 38.21], [-3.4, 5.76, 36.67], [-7.34, 4.99, 36.67], [-7.83, 6.9, 35.35], [-3.89, 7.67, 35.35], [-5.86, 7.29, 34.06], [-4.88, 3.46, 34.06], [-6.43, 9.17, 32.45], [-5.58, 5.31, 32.54], [-3.51, 5.61, 31.19], [-7.4, 4.81, 30.86], [-7.86, 6.73, 29.5], [-4.04, 7.29, 29.71], [-5.83, 6.93, 28.16], [-1.75, 7.24, 28.67], [-5.75, 4.55, 27.3], [-1.42, 6.13, 48.5], [1.2, 2.6, 48.2], [-2.08, 2.04, 48.2], [-2.91, 3.85, 46.8], [1.04, 4.61, 46.84], [-0.93, 4.25, 45.51], [0.05, 0.39, 45.51], [-1.43, 6.14, 43.94], [-0.44, 2.32, 43.94], [1.53, 2.7, 42.4], [-2.41, 1.93, 42.4], [-2.91, 3.84, 41.08], [1.04, 4.61, 41.08], [-0.93, 4.23, 39.79], [0.05, 0.4, 39.79], [-1.43, 6.14, 38.21], [-0.44, 2.32, 38.21], [1.53, 2.7, 36.67], [-2.41, 1.93, 36.67], [-2.91, 3.84, 35.35], [1.04, 4.61, 35.35], [-0.93, 4.23, 34.06], [0.05, 0.4, 34.06], [-1.41, 6.14, 32.52], [-0.23, 2.39, 32.52], [1.59, 2.89, 30.81], [-2.28, 2.04, 31.15], [-2.9, 3.84, 29.82], [1.17, 4.97, 29.62], [-1.12, 5.03, 28.63], [0.02, 0.82, 28.02], [-0.19, 3.17, 27.07], [-11.28, 12.25, 48.5], [-8.66, 8.72, 48.2], [-11.94, 8.15, 48.2], [-12.76, 9.96, 46.8], [-8.82, 10.73, 46.84], [-10.79, 10.36, 45.51], [-9.81, 6.5, 45.51], [-11.29, 12.26, 43.94], [-10.3, 8.43, 43.94], [-8.33, 8.81, 42.4], [-12.27, 8.05, 42.4], [-12.76, 9.96, 41.08], [-8.82, 10.73, 41.08], [-10.79, 10.34, 39.79], [-9.81, 6.52, 39.79], [-11.29, 12.26, 38.21], [-10.3, 8.43, 38.21], [-8.33, 8.81, 36.67], [-12.27, 8.05, 36.67], [-12.76, 9.96, 35.35], [-8.82, 10.73, 35.35], [-10.79, 10.34, 34.06], [-9.81, 6.52, 34.06], [-11.23, 12.28, 32.43], [-10.31, 8.43, 32.44], [-8.35, 8.72, 30.85], [-12.27, 8.16, 30.82], [-12.73, 10.16, 29.44], [-8.82, 10.72, 29.57], [-10.79, 10.71, 28.17], [-9.78, 6.11, 28.2], [-10.3, 8.4, 27.62]], "largest_force_eV_per_A": 0.059}, "notes_on_the_results": {"warnings": ["The slab of TiO₂ carries a field, by which its levels are put 0.19 eV lower at the interface than in its middle. The values are less sure for that.", "AlInP₂'s bare levels, and so the dipole, are those of its partly filled plane, and may be far from a real surface's. So may the line-up, where the crystals hardly bond.", "The joined cell has next to no gap in r²SCAN, so the offsets depend on how the states there are filled."]}, "run_times": ["structure search with the learned potential PET-MAD and D3 (264 atoms): 553 s on 16 vCPUs (AMD EPYC).", "r²SCAN+rVV10 potentials and edges of a bulk crystal in our DFT code, 2 runs (4 to 6 atoms): 4 to 5 s each on 16 vCPUs (AMD EPYC).", "HSE06 band edges of a bulk crystal in our DFT code, 2 runs (4 to 6 atoms): 6 to 7 s each on 16 vCPUs (AMD EPYC).", "r²SCAN+rVV10 relaxation of a slab in our DFT code, 3 runs (96 to 264 atoms): 98 to 951 s each on 16 vCPUs (AMD EPYC).", "r²SCAN+rVV10 single point of a slab in our DFT code, 3 runs (96 to 264 atoms): 54 to 322 s each on 16 vCPUs (AMD EPYC, Intel Xeon)."]}